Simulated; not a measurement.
{"subject": "Segregation of Cu to the Σ3 (111)[1-10] symmetric tilt boundary of Ta (bcc)", "series": ["Guests at the Σ3 (111)[1-10] symmetric tilt boundary of Ta (bcc), in which the guest changes", "Cu at the grain boundaries of Ta (bcc), in which the boundary changes", "Cu at the Σ3 (111)[1-10] symmetric tilt boundary of bcc metals, in which the host changes"], "method": "Plane-wave PAW r²SCAN, at a cutoff of 450 eV, with no spin–orbit coupling, zero-point energy or entropy. The periodic cell has 118 sites and one guest for every 0.76 nm² of the boundary, 9.3 Å from its images. Its size is fixed, and its second boundary, whose atoms are held, is 14.3 Å away. The learned potential PET-MAD proposed forms at the boundary from 24 starts. r²SCAN relaxed 7 of those forms, mostly the likeliest to be lowest. The perfect crystal, in a cell of 128 sites, was searched likewise. The starts had the guest both on sites and in holes, and an atom that it replaces goes to the perfect crystal. A guest beside a vacancy wasn't tried, and a large one may lie lower there. Relaxations ran to 0.015 eV/Å, looser than the program's default, on 6 k-points with a Gaussian smearing of 0.25 eV. Each energy is a single point on 30 k-points, at a smearing of 0.15 eV, with a search for lower electronic states, extrapolated to no smearing. In those the program solves a few k-points and interpolates to the rest, which isn't its default, and the search's trials take a coarser mesh. The other cells' meshes are about as dense. The other methods are such single points on r²SCAN's lowest structures, scaled to their own volume of Ta: PBEsol (360 eV, lengths × 0.9924) and RPBE (360 eV, lengths × 1.0104). Neighbours are an element's atoms up to 1.25 times as far as its nearest. A Bader charge is left out where the program warned that the basins are ill-defined. A segregation energy is a form's energy less that of the guest's lowest form in the perfect crystal, so a negative one means that the boundary binds it. Whether the guest would dissolve or precipitate isn't tested.", "known_errors": "In our tests on 14 cases in metals, twice the area moved the lowest segregation energy by 0.04 eV on average (6% of the mean size, and at most 0.20 eV), and the change in the work of separation by 0.05 eV on average (5% of the mean size, and at most 0.39 eV). Harder searches on other potentials found a form over 0.05 eV lower, in the bulk or at the boundary, in none of 40 random cases, and on the faces in 1 of 40.", "lab_check": "This sort missed its lab check, of segregation energies in metals. Differences between guests' enthalpies in one metal were off by 0.43 eV, or 139% of their measured size. The median of three of our higher-energy boundaries stood for a polycrystal. Ours is the lowest site's energy at 0 K, while a measurement is made hot, and averages over many sites.", "clean_boundary": {"method": "r²SCAN", "crystal": "bcc", "sigma": 3, "disorientation_deg": 60.0, "energy_J_m2": 1.348, "excess_volume_A": 0.2, "work_of_separation_J_m2": 4.56, "roomiest_hole_radius_A": 2.12, "roomiest_hole_radius_in_the_bulk_A": 1.85, "repeat_in_coincidence_cells": 4, "found_by": "A search of 24,973 trials on interatomic potentials, ranked by the learned PET-MAD, varied the grains' slide, the boundary's number of atoms and its repeat, at the crystal's composition. r²SCAN relaxed the lowest candidates, and this is the lowest of those that ended soundly, or the simplest that ties with it."}, "in_the_perfect_crystal": [{"form": "in place of Ta", "r²SCAN": {"site_without_the_guest": {"neighbours": "14 Ta at a mean 3.05 Å", "Voronoi_volume_A3": 18.0}, "guest_to_neighbours_A": {"Ta": [2.84, 2.84, 2.84, 2.84, 2.84, 2.84, 2.84, 2.84, 3.32, 3.32, 3.32, 3.32, 3.32, 3.32]}, "guest_Voronoi_volume_A3": 17.8, "largest_move_of_the_host_A": 0.02, "guest_Bader_charge_e": -0.8}}], "at_the_boundary": [{"form": "in place of Ta, 2.6 Å from the plane (the tightest site)", "such_places_per_nm2": 2.64, "r²SCAN": {"site_without_the_guest": {"neighbours": "11 Ta at a mean 2.89 Å", "Voronoi_volume_A3": 16.9}, "guest_off_that_site_A": 0.34, "guest_to_neighbours_A": {"Ta": [2.52, 2.57, 2.61, 2.62, 2.62, 2.93, 2.93, 2.93, 3.04, 3.04, 3.04]}, "guest_Voronoi_volume_A3": 15.4, "largest_move_of_the_host_A": 0.37, "guest_Bader_charge_e": -1.05, "segregation_energy_eV": -1.36}}, {"form": "in place of Ta, on the plane", "such_places_per_nm2": 1.32, "r²SCAN": {"site_without_the_guest": {"neighbours": "11 Ta at a mean 2.89 Å", "Voronoi_volume_A3": 17.3}, "guest_to_neighbours_A": {"Ta": [2.55, 2.55, 2.82, 2.82, 2.82, 2.94, 2.94, 2.94, 2.94, 2.94, 2.94]}, "guest_Voronoi_volume_A3": 16.4, "largest_move_of_the_host_A": 0.07, "segregation_energy_eV": -0.95}}, {"form": "in place of Ta, 2.5 Å from the plane", "such_places_per_nm2": 7.93, "r²SCAN": {"site_without_the_guest": {"neighbours": "11 Ta at a mean 2.95 Å", "Voronoi_volume_A3": 17.9}, "guest_off_that_site_A": 0.32, "guest_to_neighbours_A": {"Ta": [2.61, 2.68, 2.69, 2.72, 2.72, 2.8, 2.96, 2.96, 3.08, 3.13, 3.14]}, "guest_Voronoi_volume_A3": 16.7, "largest_move_of_the_host_A": 0.27, "guest_Bader_charge_e": -1.01, "segregation_energy_eV": -0.8}}, {"form": "in place of Ta, 1.4 Å from the plane", "such_places_per_nm2": 2.64, "r²SCAN": {"site_without_the_guest": {"neighbours": "11 Ta at a mean 2.97 Å", "Voronoi_volume_A3": 18.5}, "guest_to_neighbours_A": {"Ta": [2.62, 2.62, 2.62, 2.74, 2.76, 2.96, 2.96, 2.97, 3.27, 3.27, 3.28]}, "guest_Voronoi_volume_A3": 17.5, "largest_move_of_the_host_A": 0.19, "guest_Bader_charge_e": -1.0, "segregation_energy_eV": -0.73}}, {"form": "near a site of Ta, whose atom it has pushed into a hole, on the plane", "such_places_per_nm2": 3.96, "r²SCAN": {"site_without_the_guest": {"neighbours": "12 Ta at a mean 2.96 Å", "Voronoi_volume_A3": 18.1}, "guest_off_that_site_A": 1.0, "guest_to_neighbours_A": {"Ta": [2.49, 2.51, 2.58, 2.58, 2.59, 3.03, 3.03, 3.03, 3.04, 3.04, 3.04]}, "guest_Voronoi_volume_A3": 15.3, "largest_move_of_the_host_but_for_the_pushed_atom_A": 0.97, "guest_Bader_charge_e": -1.08, "segregation_energy_eV": -0.36}}, {"form": "in place of Ta, on the plane", "such_places_per_nm2": 3.96, "r²SCAN": {"site_without_the_guest": {"neighbours": "12 Ta at a mean 2.96 Å", "Voronoi_volume_A3": 18.1}, "guest_off_that_site_A": 0.35, "guest_to_neighbours_A": {"Ta": [2.64, 2.64, 2.69, 2.69, 2.8, 2.8, 2.8, 2.8, 3.19, 3.19]}, "guest_Voronoi_volume_A3": 17.0, "largest_move_of_the_host_A": 0.27, "segregation_energy_eV": -0.19}}, {"form": "in place of Ta, on the plane (the roomiest site)", "such_places_per_nm2": 3.96, "r²SCAN": {"site_without_the_guest": {"neighbours": "15 Ta at a mean 3.23 Å", "Voronoi_volume_A3": 21.4}, "guest_off_that_site_A": 0.46, "guest_to_neighbours_A": {"Ta": [2.79, 2.84, 2.87, 2.87, 2.9, 3.0, 3.28, 3.28, 3.29, 3.29, 3.29, 3.29]}, "guest_Voronoi_volume_A3": 20.5, "largest_move_of_the_host_A": 0.21, "segregation_energy_eV": 0.82}}], "lowest_form": {"segregation_energy_eV": {"r²SCAN": -1.36, "PBEsol": -1.26, "RPBE": -1.18}, "agreement": "The methods agree on the sign. In r²SCAN, PBEsol and RPBE the boundary binds the guest. They span 0.18 eV, or 13% of the largest."}, "cohesion": {"method": "The cell is parted at the weakest cut that was found for the clean boundary (others may be as weak) by 13 Å of vacuum, with a dipole correction, and relaxed. The change in the work of separation is the guest's energy on the faces less that in its lowest form at the boundary (Rice and Wang's measure), so a positive one strengthens it and a negative one embrittles it. This is ideal brittle parting, with no plasticity, and it matters only as far as the guest gathers there. r²SCAN relaxed 4 of the potential's forms on the faces. Some places that would also draw an added Ta atom out of the perfect crystal aren't counted for an added guest.", "lab_check": "This sort passed its lab check, of the sign of a guest's effect on cohesion in metals. Most of those measurements are loose, and the size of the change is unchecked.", "doubts": ["Some of these results are doubtful; see the notes after them."], "with_the_guest_in_its_lowest_form_on_or_just_under_either_face": {"form": "in place of Ta, 1.0 Å beneath the outermost plane of a face, though open to the vacuum", "r²SCAN": {"site_without_the_guest": {"neighbours": "7 Ta at a mean 2.91 Å"}, "guest_to_neighbours_A": {"Ta": [2.43, 2.8, 2.8, 2.8]}, "largest_move_of_the_host_A": 0.09, "guest_Bader_charge_e": -0.7, "change_in_work_function_eV": 0.13, "segregation_energy_eV": -1.34}, "change_in_work_of_separation_eV_per_guest": {"r²SCAN": 0.02, "PBEsol": -0.01, "RPBE": -0.15}, "at_this_coverage": {"r²SCAN": {"J_m2": 0.0, "percent_of_the_clean_work": 0.1}}, "agreement": "In RPBE it lowers the work of separation of the boundary. In r²SCAN and PBEsol the value is within 0.05 eV of zero. They span 0.17 eV, or 113% of the largest."}, "with_the_guest_left_where_that_cut_finds_it": {"form": "in place of Ta, 1.9 Å beneath the outermost plane of a face, though open to the vacuum", "r²SCAN": {"site_without_the_guest": {"neighbours": "10 Ta at a mean 2.96 Å"}, "guest_to_neighbours_A": {"Ta": [2.63, 2.76, 2.76, 2.76, 2.84, 2.84, 2.85, 3.15, 3.15, 3.15]}, "largest_move_of_the_host_A": 0.11, "guest_Bader_charge_e": -1.02, "change_in_work_function_eV": -0.15, "segregation_energy_eV": -1.03}, "change_in_work_of_separation_eV_per_guest": {"r²SCAN": 0.33, "PBEsol": 0.38, "RPBE": 0.22}, "at_this_coverage": {"r²SCAN": {"J_m2": 0.07, "percent_of_the_clean_work": 1.5}}, "agreement": "The methods agree on the sign. In r²SCAN, PBEsol and RPBE it raises the work of this parting, which isn't the easiest. They span 0.16 eV, or 42% of the largest."}, "notes_on_the_results": {"doubts": ["In r²SCAN, on the faces, the cell without the guest is magnetic, which may be an artefact."]}}, "structure": {"about": "The lowest form at the boundary, relaxed in r²SCAN, in Å, from the guest outwards. The boundary is normal to z.", "cell": [[9.347, 0.0, 0.0], [4.674, 8.095, 0.0], [0.0, 0.0, 28.55]], "atoms": "Cu 0.00 0.00 0.00; Ta 0.00 0.00 -2.52; Ta 0.00 0.00 2.57; Ta 0.00 -2.60 -0.26; Ta -2.25 1.30 -0.26; Ta 2.25 1.30 -0.25; Ta -2.22 -1.28 1.41; Ta 2.23 -1.28 1.41; Ta 0.00 2.57 1.42; Ta 0.00 2.72 -1.37; Ta -2.35 -1.36 -1.37; Ta 2.35 -1.36 -1.37; Ta -2.48 1.43 3.01; Ta 2.48 1.43 3.01; Ta 0.00 -2.87 3.01; Ta 0.00 -2.71 -3.20; Ta -2.35 1.36 -3.20; Ta 2.35 1.36 -3.20; Ta 4.67 0.13 0.51; Ta 2.45 3.98 0.51; Ta -2.33 -1.34 -4.18; Ta 2.33 -1.34 -4.18; Ta 0.00 2.69 -4.18; Ta -2.24 -1.29 4.37; Ta 2.24 -1.29 4.37; Ta 0.00 2.59 4.37; Ta 4.67 0.03 -2.25; Ta 2.36 4.04 -2.25; Ta 0.00 0.00 5.32; Ta 0.00 0.00 -5.32; Ta -4.67 -2.70 0.23; Ta 4.67 2.70 -1.27; Ta -3.20 -3.55 2.93; Ta -4.67 -1.00 2.93; Ta 4.67 2.70 1.53; Ta -4.67 -2.70 -3.12; Ta 0.00 -2.74 -6.09; Ta -2.37 1.37 -6.09; Ta 2.37 1.37 -6.09; Ta 0.00 -2.63 6.23; Ta -2.28 1.32 6.23; Ta 2.28 1.32 6.23; Ta 4.67 2.70 -4.17; Ta -4.67 0.00 -5.11; Ta 2.34 4.05 -5.11; Ta 4.67 2.70 4.37; Ta 2.45 3.98 5.39; Ta 4.67 0.13 5.39; Ta -2.30 -1.33 -7.03; Ta 0.00 2.66 -7.03; Ta 2.31 -1.33 -7.03; Ta -6.15 -3.55 2.93; Ta -2.37 -1.37 7.21; Ta 2.38 -1.37 7.21; Ta 0.00 2.74 7.21; Ta -4.67 -2.70 5.58; Ta 6.89 3.98 0.51; Ta -4.67 -2.70 -5.98; Ta 0.00 0.00 8.19; Ta 6.99 4.04 -2.25; Ta 0.00 0.00 -8.65; Ta 4.68 2.70 -7.04; Ta 4.67 2.70 7.20; Ta -2.37 -4.03 -8.00; Ta -4.67 -0.03 -8.01; Ta -2.44 1.41 -8.87; Ta 0.00 -2.82 -8.87; Ta 2.45 1.41 -8.87; Ta 4.68 0.02 8.17; Ta 2.36 4.04 8.17; Ta 0.00 -2.68 9.10; Ta -2.32 1.34 9.10; Ta 2.33 1.34 9.10; Ta 7.01 4.05 -5.11; Ta 6.90 3.98 5.39; Ta -2.42 -1.40 -9.86; Ta 2.43 -1.40 -9.86; Ta 0.00 2.80 -9.86; Ta -4.67 -2.70 -8.73; Ta -2.33 -1.34 10.06; Ta 2.33 -1.35 10.06; Ta 0.00 2.69 10.06; Ta -4.67 -2.70 9.01; Ta 0.00 0.00 11.11; Ta 4.68 2.70 -9.91; Ta -6.98 -4.03 -8.00; Ta 4.67 2.70 10.06; Ta 0.00 -1.70 -11.34; Ta -1.47 0.85 -11.34; Ta 1.48 0.85 -11.34; Ta 6.99 4.04 8.17; Ta -2.34 -4.05 11.01; Ta -4.67 0.00 11.01; Ta -2.36 1.36 11.95; Ta 0.00 -2.72 11.95; Ta 2.36 1.36 11.95; Ta 4.68 0.19 -11.34; Ta 2.50 3.95 -11.34; Ta -4.67 -2.70 -11.34; Ta -4.67 -2.70 11.87; Ta -2.42 -1.40 -12.81; Ta 2.43 -1.40 -12.81; Ta 0.00 2.80 -12.81; Ta -2.30 -1.33 12.91; Ta 0.00 2.66 12.91; Ta 2.30 -1.33 12.91; Ta -7.01 -4.04 11.01; Ta 6.85 3.95 -11.34; Ta 4.68 2.70 -12.76; Ta 4.68 2.70 12.93; Ta 0.00 0.00 -14.02; Ta 0.00 -2.82 -13.80; Ta -2.45 1.41 -13.80; Ta 2.45 1.41 -13.80; Ta -2.37 -4.03 13.89; Ta -4.67 -0.04 13.89; Ta -4.67 -2.70 -13.93; Ta -6.98 -4.03 13.89"}, "run_times": ["relaxations with the learned potential PET-MAD, which propose the guest's sites, 3 runs (118 to 128 atoms): 93 to 134 s each on 16 vCPUs (AMD EPYC).", "r²SCAN relaxation, 13 runs (118 to 129 atoms): 184 to 1,723 s each on 8 vCPUs (AMD EPYC, AMD EPYC 9755, Intel Xeon).", "r²SCAN single point, with a search for lower electronic states, in the DFT code, 3 runs (118 to 128 atoms): 1,025 to 1,987 s each on 16 vCPUs (AMD EPYC, AMD EPYC 9755, Intel Xeon 6975P-C).", "PBEsol stresses of the perfect crystal, for its lattice, in the DFT code (1 atoms): 38 s on 16 vCPUs (Intel Xeon).", "PBEsol single point, with a search for lower electronic states, in the DFT code, 2 runs (128 atoms): 233 to 394 s each on 16 vCPUs (AMD EPYC).", "RPBE stresses of the perfect crystal, for its lattice, in the DFT code (1 atoms): 9 s on 16 vCPUs (Intel Xeon).", "RPBE single point, with a search for lower electronic states, in the DFT code, 2 runs (128 atoms): 328 to 374 s each on 16 vCPUs (AMD EPYC, Intel Xeon 6975P-C).", "r²SCAN relaxation, in which at least one calculation stopped for want of memory: 159 s on 8 vCPUs (Intel Xeon).", "r²SCAN relaxation (118 atoms): 631 s on 16 vCPUs (Intel Xeon 6975P-C).", "r²SCAN single point, with a search for lower electronic states, in the DFT code, 11 runs (118 to 119 atoms): 74 to 277 s each on one H100.", "PBEsol single point, with a search for lower electronic states, in the DFT code, 5 runs (118 atoms): 32 to 50 s each on one H100.", "RPBE single point, with a search for lower electronic states, in the DFT code, 5 runs (118 atoms): 32 to 57 s each on one H100.", "r²SCAN relaxation, 6 runs (118 atoms): 76 to 111 s each on one H100.", "r²SCAN relaxation, in which at least one calculation stopped for want of memory, 4 runs: 239 to 280 s each on 16 vCPUs (AMD EPYC 9755)."]}